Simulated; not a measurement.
{"material": "Fd-3m Si(100) on Pnma Sb₂S₃(100)", "family": "junctions of semiconductors and insulators", "design": {"substrate": "Sb2S3", "film": "Si", "fit": 1}, "method": "One abrupt interface between two stoichiometric slabs in vacuum, at 0 K, with the film strained to the substrate. Indices are on the axes of each space group's standard setting. Each crystal was relaxed beforehand in r²SCAN+rVV10 in VASP. The learned potential PET-MAD ranked its faces and endings, and with D3 chose the arrangement, and but for magnetic metals and some other magnets set the film's thinning and inner displacements and each slab's far face, which DFT holds as they are. r²SCAN+rVV10 in our DFT code (PAW, 480 eV, dipole correction) relaxed up to 6 Å on each side of the interface, and the same atoms of each slab alone, for up to three pairs of endings. The values are those of the pair with the highest work of separation less the cost of its two cuts, which is the potential's less what the bare slabs gain in DFT. Band edges are those of the unstrained bulk crystals in HSE06, plus any spin–orbit shift from r²SCAN in VASP, lined up by the atoms' potentials in each slab's middle, and followed to the interface along any field there.", "check_against_measurements": {"summary": "The valence offsets were compared with published measurements on 103 pairs, whatever face was measured, and the conduction offsets on 40, many of them derived from measured gaps. They were 0.91 and 0.93 eV off (root mean square). Half of the valence offsets were within 0.38 eV, but 19 missed by over 1 eV, and the worst by 3.9 eV. Sorted afterwards, those with a face that is said to be made neutral by a partly filled plane, or with a warning of a field, did no better than predicting no change, and those with a gap of over 6 eV were about 1.2 eV off. The work and the dipole are unchecked. About a fifth of the library was added after this comparison: most of its magnets, ordered alloys and semimetals, every crystal of over 24 atoms, and those with Pr, Nd or a noble gas.", "properties": {"valence offset": {"bar": "missed, with a mean error in a change of 0.92 eV, against a bar of 0.35 and 1.76 for predicting no change", "least_change_taken_as_resolved": "0.95 eV"}, "conduction offset": {"bar": "missed, with a mean error in a change of 0.70 eV, against a bar of 0.35 and 1.42 for predicting no change", "least_change_taken_as_resolved": "0.95 eV"}}}, "known_limit": "Our DFT code often warns that a k-mesh, which is shifted off Γ, lacks the crystal's symmetry. For 107 bulk crystals with that warning, the HSE06 gaps were within 0.1 eV of VASP's. Its effect on the slabs is untested.", "warnings": ["Nothing tests how far the two crystals would react in time, or whether this interface could be grown. Other faces, endings or oxygen contents can give very different values."], "caution": "Some of these results are doubtful; see the notes after them.", "substrate": {"formula": "Sb2S3", "space_group": "Pnma", "lattice_lengths_A": [11.443, 3.839, 11.22], "face": "(100)", "cells_in_the_ending": 1, "outer_planes_before_relaxing": "S, SbS at 0.8 Å, SbS at 1.9 Å, SbS at 2.8 Å", "on_the_relaxed_bare_face": "each element's outermost atom lies at a depth of 0.0 Å for S and 0.7 Å for Sb", "hse06_gap_eV": 1.78, "r2scan_rvv10_gap_without_spin_orbit_coupling_eV": 1.47, "spin_orbit_coupling_included": true, "bare_ionisation_energy_eV": 5.78, "bare_electron_affinity_eV": 4.0}, "film": {"formula": "Si", "space_group": "Fd-3m", "lattice_lengths_A": [5.431, 5.431, 5.431], "face": "(100)", "cells_in_the_ending": 1, "outer_planes_before_relaxing": "Si, Si at 1.4 Å, Si at 2.7 Å", "note": "The lattice lengths are the unstrained crystal's, and the bare levels the strained film's.", "hse06_gap_eV": 1.12, "r2scan_rvv10_gap_without_spin_orbit_coupling_eV": 0.72, "spin_orbit_coupling_included": false, "bare_ionisation_energy_eV": 5.55, "bare_electron_affinity_eV": 4.43}, "fit": "3 cells of Si(100) on 1 of Sb₂S₃(100), with [011] along [010], in 43.1 Å² and 97 atoms; the film is strained by +0.0% and −2.6% in the plane and +1.2% along its normal", "values": {"valence_offset_eV": 0.77, "conduction_offset_eV": 0.1, "work_of_separation_J_per_m2": 1.82, "shortest_distance_across_A": 2.23, "interface_dipole_eV": 0.53, "alignment": "between types I and II, as the two conduction edges are nearly level"}, "standard_errors": {}, "definitions": {"valence_offset_eV": "The film's valence edge less the substrate's.", "conduction_offset_eV": "The film's conduction edge less the substrate's.", "work_of_separation_J_per_m2": "The energy to part the interface into two relaxed slabs, with the film still strained.", "shortest_distance_across_A": "The shortest distance between an atom of the substrate and one of the film.", "interface_dipole_eV": "How far joining raises the film's levels against the substrate's, from where a common vacuum level puts them."}, "search": ["the learned potential PET-MAD, with D3's dispersion, relaxed 32 placings, and has a work of separation of 1.88 J/m² for this one", "Sb₂S₃ ends, before relaxing and in one cell of its face, in S, SbS at 0.8 Å, SbS at 1.9 Å, SbS at 2.8 Å", "Si ends, before relaxing and in one cell of its face, in Si, Si at 1.4 Å, Si at 2.7 Å", "the far face of Si, away from the interface, is capped with hydrogen, which the count of atoms includes"], "other_endings": [], "bonding": "shortest distance across 2.23 Å (Si–S, the film's atom first); contacts within 1.17 times their covalent radii and 0.7 Å of both atoms' shortest: Si–S 7.0 per nm² at 2.23–2.27 Å, Si–Sb 4.6 per nm² at 2.56–2.58 Å", "structure": {"cell_A": [[3.839, 0.0, 0.0], [0.0, 11.22, 0.0], [0.0, 0.0, 60.48]], "symbols": "S Sb S S Sb Sb S S Sb S S Sb S S Sb Sb S S Sb S S Sb S S Sb Sb S S Sb S S Sb S S Sb Sb S S Sb S Si Si Si Si Si Si Si Si Si Si Si Si Si Si Si Si Si H H Si Si Si Si Si Si Si Si Si Si Si Si Si Si Si Si Si H H Si Si Si Si Si Si Si Si Si Si Si Si Si Si Si Si Si H H", "substrate_atoms": 40, "positions_from_the_learned_potential_A": [[0.95, 2.08, 6.95], [2.87, 0.43, 7.64], [2.87, 4.95, 7.69], [0.96, 9.77, 8.77], [0.95, 3.83, 8.88], [2.87, 7.6, 9.63], [2.87, 1.31, 9.91], [0.95, 6.25, 10.66], [0.95, 10.8, 11.0], [2.87, 9.02, 11.68], [0.96, 3.47, 12.68], [2.88, 5.22, 13.33], [2.88, 0.68, 13.6], [0.96, 6.98, 14.45], [0.96, 1.95, 14.7], [2.88, 9.27, 15.35], [2.88, 4.24, 15.6], [0.96, 10.54, 16.45], [0.96, 6.0, 16.72], [2.88, 7.75, 17.37], [0.96, 2.14, 18.4], [2.88, 0.39, 19.05], [2.88, 4.93, 19.32], [0.96, 9.85, 20.17], [0.96, 3.66, 20.42], [2.88, 7.56, 21.07], [2.88, 1.37, 21.32], [0.96, 6.29, 22.17], [0.96, 10.83, 22.44], [2.88, 9.08, 23.09], [1.04, 3.45, 24.27], [3.21, 5.35, 24.78], [2.9, 0.57, 25.35], [1.04, 7.15, 25.67], [0.97, 1.95, 26.27], [3.17, 8.75, 26.69], [2.96, 4.42, 27.09], [2.88, 1.85, 29.18], [2.94, 6.32, 28.59], [1.08, 9.77, 28.25], [0.97, 6.07, 52.13], [2.89, 5.74, 50.85], [2.89, 7.62, 49.46], [0.97, 7.64, 48.1], [0.97, 5.77, 46.71], [2.89, 5.77, 45.36], [2.88, 7.64, 43.97], [0.97, 7.64, 42.61], [0.97, 5.77, 41.22], [2.89, 5.77, 39.86], [2.88, 7.64, 38.47], [0.97, 7.64, 37.11], [0.97, 5.77, 35.72], [2.89, 5.77, 34.37], [2.92, 7.64, 32.98], [1.0, 7.68, 31.61], [1.01, 5.82, 30.23], [0.97, 5.57, 53.53], [0.96, 7.55, 52.31], [0.97, 2.33, 52.13], [2.89, 2.0, 50.85], [2.89, 3.88, 49.46], [0.97, 3.9, 48.1], [0.97, 2.03, 46.71], [2.89, 2.03, 45.36], [2.88, 3.9, 43.97], [0.97, 3.9, 42.61], [0.97, 2.03, 41.22], [2.89, 2.03, 39.86], [2.88, 3.9, 38.47], [0.97, 3.9, 37.11], [0.97, 2.03, 35.72], [2.88, 2.04, 34.37], [2.9, 3.92, 32.95], [0.98, 3.91, 31.58], [0.96, 1.95, 30.33], [0.97, 1.83, 53.53], [0.96, 3.81, 52.31], [0.97, 9.81, 52.13], [2.89, 9.48, 50.85], [2.89, 0.14, 49.46], [0.97, 0.16, 48.1], [0.97, 9.51, 46.71], [2.89, 9.51, 45.36], [2.88, 0.16, 43.97], [0.97, 0.16, 42.61], [0.97, 9.51, 41.22], [2.89, 9.51, 39.86], [2.88, 0.16, 38.47], [0.97, 0.16, 37.11], [0.97, 9.51, 35.72], [2.89, 9.5, 34.38], [2.86, 0.15, 33.01], [0.94, 0.08, 31.67], [0.41, 9.51, 30.29], [0.97, 9.31, 53.53], [0.96, 0.07, 52.31]], "relaxed_positions_A": [[0.95, 2.08, 6.95], [2.87, 0.43, 7.64], [2.87, 4.95, 7.69], [0.96, 9.77, 8.77], [0.95, 3.83, 8.88], [2.87, 7.6, 9.63], [2.87, 1.31, 9.91], [0.95, 6.25, 10.66], [0.95, 10.8, 11.0], [2.87, 9.02, 11.68], [0.96, 3.47, 12.68], [2.88, 5.22, 13.33], [2.88, 0.68, 13.6], [0.96, 6.98, 14.45], [0.96, 1.95, 14.7], [2.88, 9.27, 15.35], [2.88, 4.24, 15.6], [0.96, 10.54, 16.45], [0.96, 6.0, 16.72], [2.88, 7.75, 17.37], [0.96, 2.14, 18.4], [2.88, 0.39, 19.05], [2.88, 4.93, 19.32], [0.96, 9.85, 20.17], [0.96, 3.66, 20.42], [2.88, 7.56, 21.07], [2.88, 1.37, 21.32], [0.96, 6.29, 22.17], [0.96, 10.83, 22.44], [2.88, 9.08, 23.09], [1.05, 3.47, 24.26], [3.22, 5.38, 24.84], [2.92, 0.6, 25.35], [1.08, 7.13, 25.67], [1.01, 2.02, 26.26], [3.26, 8.82, 26.71], [2.99, 4.43, 27.13], [2.87, 1.79, 29.17], [2.94, 6.38, 28.65], [1.13, 9.78, 28.29], [0.96, 6.04, 52.15], [2.88, 5.71, 50.86], [2.88, 7.58, 49.47], [0.96, 7.61, 48.12], [0.96, 5.74, 46.73], [2.88, 5.74, 45.37], [2.88, 7.61, 43.98], [0.96, 7.61, 42.63], [0.96, 5.74, 41.23], [2.88, 5.74, 39.88], [2.88, 7.61, 38.49], [0.96, 7.61, 37.13], [0.96, 5.74, 35.74], [2.88, 5.75, 34.38], [2.93, 7.61, 32.98], [1.02, 7.72, 31.62], [1.01, 5.82, 30.27], [0.96, 5.54, 53.55], [0.96, 7.52, 52.32], [0.96, 2.3, 52.15], [2.88, 1.97, 50.86], [2.88, 3.84, 49.47], [0.96, 3.87, 48.12], [0.96, 2.0, 46.73], [2.88, 2.0, 45.37], [2.88, 3.87, 43.98], [0.96, 3.87, 42.63], [0.96, 2.0, 41.23], [2.88, 2.0, 39.88], [2.88, 3.87, 38.49], [0.96, 3.87, 37.13], [0.96, 2.0, 35.74], [2.87, 2.0, 34.37], [2.89, 3.89, 32.97], [0.98, 3.87, 31.58], [0.95, 1.88, 30.38], [0.96, 1.8, 53.55], [0.96, 3.78, 52.32], [0.96, 9.78, 52.15], [2.88, 9.45, 50.86], [2.88, 0.1, 49.47], [0.96, 0.13, 48.12], [0.96, 9.48, 46.73], [2.88, 9.48, 45.37], [2.88, 0.13, 43.98], [0.96, 0.13, 42.63], [0.96, 9.48, 41.23], [2.88, 9.48, 39.88], [2.88, 0.13, 38.49], [0.96, 0.13, 37.13], [0.96, 9.48, 35.74], [2.88, 9.47, 34.39], [2.85, 0.11, 33.01], [0.92, -0.02, 31.66], [0.17, 9.45, 30.28], [0.96, 9.28, 53.55], [0.96, 0.04, 52.32]], "largest_force_eV_per_A": 0.073}, "notes_on_the_results": {"warnings": ["Alone, the slab of Si has states deep in its gap, as a face that isn't fully reconstructed does. Its bare levels, the dipole and the work may therefore be far from a real surface's, and so may the line-up where the crystals hardly bond.", "The joined cell has rearranged, moving an atom of S in Sb₂S₃ by 3.4 Å, and another search could end elsewhere.", "The crystals have begun to react or mix, and the values include that. These atoms have lost at least half of their shortest bonds to their own crystal, and are bonded to the other: 1 S of Sb₂S₃ (from Sb to Si) and 1 Sb of Sb₂S₃ (from S to Si)."]}, "run_times": ["structure search with the learned potential PET-MAD and D3 (97 atoms): 249 s on 16 vCPUs (AMD EPYC).", "r²SCAN+rVV10 potentials and edges of a bulk crystal in our DFT code, 2 runs (2 to 20 atoms): 5 to 6 s each on 16 vCPUs (AMD EPYC, Intel Xeon).", "HSE06 band edges of a bulk crystal in our DFT code, 2 runs (2 to 20 atoms): 6 to 18 s each on 16 vCPUs (AMD EPYC, Intel Xeon).", "r²SCAN+rVV10 relaxation of a slab in our DFT code, 3 runs (40 to 97 atoms): 45 to 112 s each on 16 vCPUs (AMD EPYC).", "r²SCAN+rVV10 single point of a slab in our DFT code, 3 runs (40 to 97 atoms): 15 to 99 s each on 16 vCPUs (AMD EPYC, Intel Xeon)."]}